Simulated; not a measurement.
{"series": "Adsorption of AlCl3 on α-Al₂O₃(0001)", "what_changes": "how the surface is ended", "about": "These values are gathered from the members' own records, and the series may have further members that aren't given here. A pair of members is compared in the methods that have both. The methods disagree on it if two put it in opposite orders, each by more than any stated margin, and it's otherwise too close to tell if one is within that margin. Signs are counted likewise. A percentage is null where the mean size is within the margin. Agreement between methods doesn't show that they're right.", "quantities": [{"quantity": "adsorption energy, in eV", "methods_and_checks": ["Plane-wave PAW DFT, with one adsorbate in a periodic slab's cell. A learned potential proposed the poses, r²SCAN+rVV10 relaxed the best, and the other functionals took its lowest structure, which they relaxed again on metals and left as it was elsewhere, so another form may be lower in them. Each value is for the lowest structure found in which the adsorbate stays whole, counted from the clean slab and the free adsorbate, and is negative for binding. A member that reacted in every start, or in effect in its lowest structure, is missing. Reactions weren't searched for and no barrier was calculated, so a member with no remark on a lower product may be only metastable too. Members can also differ in their cell, as each one's coverage shows, and unlike surfaces in their slab's thickness and in how fully they're ended."], "members": [{"member": "bare α-Al₂O₃(0001)", "note": "0.7 per nm²; Al bonded to the surface's O at 1.88 Å; counted from the monomer, though its vapour can be largely dimers; its class is unchecked against measurements", "r²SCAN+rVV10": -5.7, "rev-vdW-DF2": -5.29, "RPBE-D3": -5.08, "HSE06-D3": -5.88, "ωB97M-V": -5.67}, {"member": "chlorinated α-Al₂O₃(0001), with 5.1 terminal Cl and 5.1 bridging OH per nm²", "note": "0.7 per nm²; Al bonded to the surface's Cl at 2.31 Å, hydrogen-bonded; counted from the monomer, though its vapour can be largely dimers; its class is unchecked against measurements", "r²SCAN+rVV10": -0.74, "rev-vdW-DF2": -0.6, "RPBE-D3": -0.44, "HSE06-D3": -0.87, "ωB97M-V": -0.77}, {"member": "fluorinated α-Al₂O₃(0001), with 15.3 bridging F per nm²", "note": "0.7 per nm²; no bond to the surface; counted from the monomer, though its vapour can be largely dimers; its class is unchecked against measurements", "r²SCAN+rVV10": -0.41, "rev-vdW-DF2": -0.31, "RPBE-D3": -0.31, "HSE06-D3": -0.53, "ωB97M-V": -0.44}, {"member": "fluorinated α-Al₂O₃(0001), with 5.1 terminal F and 5.1 bridging F per nm²", "note": "0.7 per nm²; Al bonded to the surface's F at 1.78 Å; counted from the monomer, though its vapour can be largely dimers; its class is unchecked against measurements", "r²SCAN+rVV10": -1.6, "rev-vdW-DF2": -1.35, "RPBE-D3": -1.21, "HSE06-D3": -1.62, "ωB97M-V": -1.57}, {"member": "hydroxylated α-Al₂O₃(0001), with 15.3 bridging OH per nm²", "note": "0.7 per nm²; Al bonded to the surface's O at 2.01 Å, hydrogen-bonded; counted from the monomer, though its vapour can be largely dimers; its class is unchecked against measurements", "r²SCAN+rVV10": -2.99, "rev-vdW-DF2": -2.7, "RPBE-D3": -2.48, "HSE06-D3": -3.2, "ωB97M-V": -2.98}, {"member": "hydroxylated α-Al₂O₃(0001), with 5.1 terminal OH and 5.1 bridging OH per nm²", "note": "0.7 per nm²; Al bonded to the surface's O at 1.86 Å, with 1 Al–O and 2 O–H bonds of the slab opened, reaching below the outermost atoms; counted from the monomer, though its vapour can be largely dimers; its class is unchecked against measurements", "r²SCAN+rVV10": -2.65, "rev-vdW-DF2": -2.37, "RPBE-D3": -2.02, "HSE06-D3": -2.78, "ωB97M-V": -2.63}], "agreement": {"margin": 0.05, "all methods": {"on_each_member's_sign": {"agree": 6, "disagree": 0}, "on_each_pair's_order": {"agree": 15, "disagree": 0}}, "rev-vdW-DF2 against r²SCAN+rVV10": {"on_each_member's_sign": {"agree": 6, "disagree": 0}, "on_each_pair's_order": {"agree": 15, "disagree": 0}, "mean_difference": 0.245, "mean_absolute_difference_as_percent_of_the_mean_size": 10.4, "mean_absolute_difference_in_changes_between_members_as_percent_of_their_mean_size": 5.9}, "RPBE-D3 against r²SCAN+rVV10": {"on_each_member's_sign": {"agree": 6, "disagree": 0}, "on_each_pair's_order": {"agree": 15, "disagree": 0}, "mean_difference": 0.425, "mean_absolute_difference_as_percent_of_the_mean_size": 18.1, "mean_absolute_difference_in_changes_between_members_as_percent_of_their_mean_size": 10.9}, "HSE06-D3 against r²SCAN+rVV10": {"on_each_member's_sign": {"agree": 6, "disagree": 0}, "on_each_pair's_order": {"agree": 15, "disagree": 0}, "mean_difference": -0.132, "mean_absolute_difference_as_percent_of_the_mean_size": 5.6, "mean_absolute_difference_in_changes_between_members_as_percent_of_their_mean_size": 3.3}, "ωB97M-V against r²SCAN+rVV10": {"on_each_member's_sign": {"agree": 6, "disagree": 0}, "on_each_pair's_order": {"agree": 15, "disagree": 0}, "mean_difference": 0.005, "mean_absolute_difference_as_percent_of_the_mean_size": 1.1, "mean_absolute_difference_in_changes_between_members_as_percent_of_their_mean_size": 1.4}}}]}